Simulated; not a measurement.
{"material": "amorphous Ge₂₂Si₁₆As₁₁S₄₃.₄Se₇.₇", "family": "chalcogenide glasses", "design": {"Ge": 22, "As": 11, "Sb": 0, "Si": 16, "Ga": 0, "chalcogens": {"S": 85, "Se": 15}}, "nominal_atomic_percent": {"Ge": 22, "Si": 16, "As": 11, "S": 43.35, "Se": 7.65}, "method": "One small cell of this glass, which a learned potential quenched from the melt. r²SCAN-D3 in the DFT code relaxed the atoms without spin, in a cell whose volume the potential had set, and HSE06 was run on the result. A gap lies between a cell's highest filled and lowest empty levels at Γ. The gap without tail states leaves about four orbitals per hundred atoms out of each band. The formation energy is from the elements' crystals, with no correction. The quench is many orders of magnitude faster than any real melt's, and the glass has no hydrogen or pores, so a deposited film may be denser or lighter. This composition may crystallise or unmix when it is really melted. In tests r²SCAN-D3 lowered the potential's resting cells by 20 to 75 meV/atom, so the potential's structures are approximate.", "check_against_measurements": "None of these values has been checked against measurements.", "atoms_in_the_cell": {"As": 8, "Ge": 17, "S": 34, "Se": 6, "Si": 13}, "shows_crystalline_order": false, "formation_energy_ev_per_atom": -0.344, "r2scan_gap_ev": 1.152, "r2scan_gap_without_tail_states_ev": 2.037, "hse06_gap_ev": 1.551, "hse06_gap_without_tail_states_ev": 2.505, "relaxation": {"converged": true, "steps": 8, "energy_change_ev": -1.447, "largest_force_left_ev_per_angstrom": 0.055}, "structure_from_the_learned_potential": {"cubic_cell_side_angstrom": 12.924, "positions_angstrom": {"As": [[10.598, 12.104, 9.48], [8.952, 0.283, 10.965], [7.108, 10.243, 12.304], [6.309, 7.914, 12.387], [4.547, 6.324, 2.554], [10.83, 9.916, 10.636], [9.003, 2.56, 10.006], [4.538, 8.236, 10.691]], "Ge": [[4.114, 5.766, 9.946], [9.63, 10.616, 7.72], [4.85, 7.035, 4.889], [3.332, 4.142, 2.727], [9.066, 8.716, 9.319], [7.687, 11.16, 6.101], [0.394, 8.375, 7.407], [0.515, 3.348, 5.597], [2.882, 3.895, 5.163], [8.022, 6.882, 10.871], [9.594, 9.905, 12.789], [3.043, 11.447, 1.111], [3.276, 10.457, 11.324], [0.309, 7.819, 1.148], [10.571, 8.383, 5.098], [5.384, 9.675, 8.763], [10.667, 8.28, 1.581]], "S": [[11.358, 9.592, 3.293], [6.631, 5.53, 2.362], [9.586, 6.634, 2.891], [12.828, 0.254, 12.042], [6.575, 5.271, 9.762], [1.55, 10.517, 9.731], [3.921, 2.078, 6.056], [4.663, 11.901, 2.745], [1.027, 11.976, 2.279], [0.271, 9.771, 12.705], [9.034, 12.281, 4.549], [12.914, 4.025, 7.688], [12.658, 6.895, 5.514], [1.864, 1.023, 8.801], [3.338, 9.165, 1.591], [11.657, 3.748, 4.234], [8.311, 2.809, 4.699], [7.354, 10.283, 9.975], [10.535, 11.943, 1.044], [7.147, 0.309, 7.061], [4.558, 11.811, 9.784], [2.932, 11.739, 6.672], [7.291, 3.581, 12.831], [10.597, 2.544, 0.578], [7.067, 7.056, 5.389], [1.298, 4.771, 1.868], [4.223, 9.204, 4.98], [0.599, 1.093, 5.492], [10.377, 1.679, 6.912], [9.779, 5.182, 6.742], [11.799, 7.13, 8.7], [1.672, 3.25, 11.687], [0.735, 6.675, 12.016], [4.068, 5.301, 12.446]], "Se": [[11.698, 10.217, 6.532], [7.068, 9.324, 2.61], [4.054, 2.23, 1.4], [9.89, 5.795, 11.98], [4.912, 2.119, 10.603], [3.644, 5.781, 6.489]], "Si": [[11.805, 5.744, 7.125], [10.125, 3.382, 5.639], [10.782, 0.668, 12.495], [7.594, 7.183, 3.333], [12.711, 11.646, 0.631], [2.68, 11.98, 8.753], [9.319, 3.598, 12.15], [2.298, 0.858, 6.701], [1.831, 5.082, 12.77], [3.716, 3.132, 12.268], [4.787, 9.817, 3.004], [8.673, 1.007, 5.796], [6.819, 3.348, 10.755]]}}, "structure_relaxed_by_dft": {"cubic_cell_side_angstrom": 12.924, "positions_angstrom": {"As": [[10.666, 11.951, 9.476], [9.045, 0.221, 10.947], [7.176, 10.229, 12.415], [6.416, 7.891, 12.392], [4.445, 6.343, 2.365], [10.873, 9.777, 10.732], [8.971, 2.494, 9.908], [4.748, 8.197, 10.632]], "Ge": [[4.24, 5.812, 9.948], [9.454, 10.711, 7.626], [4.742, 6.905, 4.757], [3.391, 4.134, 2.675], [9.07, 8.778, 9.361], [7.351, 11.242, 6.016], [0.337, 8.446, 7.255], [0.4, 3.209, 5.549], [2.762, 3.786, 5.07], [8.077, 6.883, 10.813], [9.678, 9.878, 12.891], [3.276, 11.781, 1.355], [3.116, 10.253, 11.357], [0.52, 7.961, 1.344], [10.489, 8.54, 5.145], [5.617, 9.759, 8.787], [10.829, 8.252, 1.696]], "S": [[11.269, 9.723, 3.331], [6.577, 5.755, 2.077], [9.535, 6.668, 2.848], [12.877, 0.134, 12.058], [6.635, 5.197, 9.859], [1.55, 10.294, 9.578], [3.881, 2.115, 6.054], [4.659, 11.972, 3.289], [1.091, 12.165, 2.437], [0.34, 9.832, 12.839], [8.67, 12.356, 4.428], [0.065, 4.126, 7.572], [12.472, 6.954, 5.39], [1.923, 0.877, 8.826], [3.668, 9.362, 1.49], [11.613, 3.649, 4.196], [8.171, 2.922, 4.712], [7.47, 10.343, 10.099], [10.588, 11.964, 1.109], [7.074, 0.395, 7.168], [4.533, 11.701, 9.811], [2.992, 11.701, 6.59], [7.37, 3.35, 12.91], [10.821, 2.62, 0.329], [6.924, 6.785, 5.311], [1.363, 4.785, 1.905], [4.116, 9.027, 5.015], [0.55, 0.985, 5.594], [10.319, 1.601, 6.764], [9.729, 5.16, 6.794], [11.85, 7.147, 8.671], [1.643, 3.298, 11.674], [0.75, 6.78, 12.113], [4.039, 5.291, 12.436]], "Se": [[11.644, 10.365, 6.611], [7.113, 9.426, 2.812], [4.125, 2.22, 1.372], [9.977, 5.738, 11.79], [4.865, 2.193, 10.52], [3.369, 5.747, 6.301]], "Si": [[11.744, 5.804, 7.058], [10.023, 3.373, 5.641], [10.835, 0.598, 12.471], [7.533, 7.216, 3.301], [12.834, 11.685, 0.811], [2.695, 11.816, 8.695], [9.333, 3.547, 12.041], [2.329, 0.797, 6.711], [1.788, 5.137, 12.773], [3.696, 3.138, 12.245], [4.825, 9.887, 3.182], [8.492, 1.042, 5.749], [6.891, 3.214, 10.853]]}}, "run_times": ["a learned potential's quench at 0.5 K/ps in LAMMPS, 4 melts to a run, 4 runs (399 to 401 atoms): 6,349 to 7,077 s each on 4 vCPUs (AMD EPYC).", "a learned potential's quench of 6 small cells in LAMMPS (78 atoms): 237 s on 4 vCPUs (AMD EPYC).", "r²SCAN-D3 relaxation, 6 runs (78 to 83 atoms): 43 to 391 s each on 16 vCPUs (AMD EPYC, Intel Xeon).", "r²SCAN-D3 single point, 6 runs (78 to 83 atoms): 9 to 33 s each on 16 vCPUs (AMD EPYC, Intel Xeon).", "HSE06 single point, 6 runs (78 to 83 atoms): 19 to 66 s each on 16 vCPUs (AMD EPYC, Intel Xeon)."]}